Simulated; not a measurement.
{"series": "Core-level shifts of the host's atoms around a guest on a site of Ge next to P on a site of Si in SiGe, ordered as zinc blende (the real alloy is random)", "what_changes": "the guest and the charge, and with them at times the shape or the kind of site", "about": "These values are gathered from the members' own records, and the series may have further members that aren't given here. A pair of members is compared in the methods that have both. The methods disagree on it if two put it in opposite orders, each by more than any stated margin, and it's otherwise too close to tell if one is within that margin. Signs are counted likewise. A percentage is null where the mean size is within the margin. Agreement between methods doesn't show that they're right.", "quantities": [{"quantity": "the Ge 2p shift of the defect's own Ge, or else of the one whose bonds it changes most, or if our count of bonds finds none, of the one within 5.5 Å that has the largest initial-state shift, against its own site in the perfect crystal (or, if it's on none, the mean of the sites), in eV", "methods_and_checks": ["Each is a ΔSCF shift in VASP, with a whole core hole, on r²SCAN's structure in a cell of 216 sites, and is positive for a higher binding energy. A small v is a vacancy. This method missed its lab check: r²SCAN's shifts of hosts' atoms were a mean 56% off those measured for the same bonds at surfaces, at interfaces and in films, mostly too large at charged defects and too small at neutral ones, and its shifts of guests were 89% off. That of Si–H in silicon had the wrong sign, and no metal's line was checked. With one k-point, atoms that should be alike beside a deep defect in silicon can differ in their places and shifts, and the most shifted of them is the one given. This host's narrow gap probably gives it the same error."], "members": [{"member": "B_Ge–P_Si(0)", "note": "The Ge is on or near a site of its own, 2.4 Å from the nearest part of the defect, and has 3 Si at 2.41 to 2.43 Å and 1 P at 2.43 Å.", "r²SCAN": 0.4, "HSE06": 0.43, "PBEsol": 0.36}, {"member": "P_Ge–P_Si(0)", "note": "The Ge is on or near a site of its own, 2.4 Å from the nearest part of the defect, and has 1 P at 2.35 Å and 3 Si at 2.37 to 2.42 Å.", "r²SCAN": 0.19, "HSE06": 0.19, "PBEsol": 0.18}], "agreement": {"margin": 0.1, "all methods": {"on_each_member's_sign": {"agree": 2, "disagree": 0}, "on_each_pair's_order": {"agree": 1, "disagree": 0}}, "HSE06 against r²SCAN": {"on_each_member's_sign": {"agree": 2, "disagree": 0}, "on_each_pair's_order": {"agree": 1, "disagree": 0}, "mean_difference": 0.015, "mean_absolute_difference_as_percent_of_the_mean_size": 5.1, "mean_absolute_difference_in_changes_between_members_as_percent_of_their_mean_size": 14.3}, "PBEsol against r²SCAN": {"on_each_member's_sign": {"agree": 2, "disagree": 0}, "on_each_pair's_order": {"agree": 1, "disagree": 0}, "mean_difference": -0.025, "mean_absolute_difference_as_percent_of_the_mean_size": 8.5, "mean_absolute_difference_in_changes_between_members_as_percent_of_their_mean_size": 14.3}}}]}